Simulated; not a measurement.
{"property": "local vibrational modes of a defect", "host": "hexagonal La₂O₃", "formula": "La2O3", "defect": "Al on a site of La paired with a vacancy of O", "symbol": "Al_La–v_O", "charge": "0", "space_group_of_the_host": "P-3m1", "series": ["Local modes of Al on a site of La paired with another defect, in hexagonal La₂O₃", "Local modes of Al_La–v_O in hexagonal La₂O₃, by charge", "Local modes of Al_La–v_O(0) across hosts"], "method": "Every value is calculated by DFT, and not measured, in the plane-wave PAW program VASP 6.6.1, and is in the meta-GGA r²SCAN unless it's under another method's name. The cell has 70 sites, on the lattice of r²SCAN in our DFT code, with one mean-value k-point, a cutoff of 500 eV and the PAW files Al, La_GW and O_GW_new. Each run began with a rough one in PBEsol. The form and spin that it starts from were the lowest at this charge in HSE06, in a search of many sites, shapes and spins in our DFT code, on an earlier build, in which this charge is stable for some Fermi levels. That leaves out states whose carrier spreads into the host's bands. Such a search misses a lower form in about 4% of cases. r²SCAN relaxed that start, and moved the light atom (Al#1) by ±0.02 Å along three axes. The other force constants began as the perfect supercell's in r²SCAN, with guessed springs for new bonds. Those that a local mode needs were then calculated, by further moves along it, until at least 95% of it lay along calculated moves. That analysis is by our own code. To compare methods, the screened hybrid HSE06 and the GGAs PBEsol and RPBE were each set to relax the defect in that cell, and to move it there along the highest of those modes, up to three (only the highest of a degenerate set), allowing for a small change in their shape. All keep that one lattice. Each method's own would change its values. There is no dispersion term, spin–orbit coupling, temperature or zero-point expansion of the lattice.", "lab_check": "For modes of heavier atoms, r²SCAN passed a check against 45 measured lines in semiconductors, with none in an oxide. It found no mode for one. Its harmonic values of the rest were 2.0% off on average and 9% at worst, and its changes between defects in one host were 8% off, with the right sign in 269 of the 270 that were over 3%. HSE06 was about 2% off, and PBEsol and RPBE 3 to 4% too low. Over both H and heavier atoms, 45 isotope shifts were 4.6% off. Most of the measured lines were read in abstracts, reviews and tables, and no mode in a gap of the host's bands was among them.", "known_error": "In 95 defects in oxides, nitrides and other crystals with wide gaps, a cell of about twice this size changed local modes by 0.5% on average and 2.6% at most, but for one that relaxed otherwise. A 2×2×2 k-mesh changed those of about 120 defects by 0.2% on average and 3% at most. Harder PAW files at 950 eV changed 115 defects' modes by 0.5% on average and 7% at most. Moving every atom changed three defects' by at most 0.2%. A mode near a band's edge can count as local in one cell and not in another, and one can be missed if it's weakly localised, above all in a gap, or if it lies mostly on a displaced neighbour. Under 1,000 cm⁻¹ HSE06's values, which come from its forces, are now and then rough. ", "definitions": "A local mode here lies outside the perfect crystal's phonon bands (over 1% above their top, or in a gap and 2.5% clear of them), and has at least 30% of its kinetic energy on the light atoms and their neighbours. The defect's other atoms may have modes of their own, which are given apart, and only where they were calculated and lie over 2% above the bands. The point group is that of the atoms within about 3 Å of the defect, to 0.05 Å. Modes that it makes degenerate are given as one, at their mean, since the cell's shape and its k-points can split them, and can lower the point group too. Wavenumbers are harmonic unless they're called anharmonic, and are for each element's commonest isotope. Whether a mode shows in infrared absorption or Raman scattering isn't calculated. A light atom's force constants and own wavenumbers are with every other atom held, along its three principal axes, and aren't lines of a spectrum. Its quartiles are those of the wavenumbers among which its kinetic energy along that axis is shared once all atoms move. Inside the host's bands these are rough, since they rest mostly on the perfect crystal's force constants, and are no sharp lines. A small v is a vacancy.", "notes": ["In the run with a net spin of 2 μB the energy stopped changing before the density was self-consistent, so that energy is rough."], "structure_in_r²SCAN": {"shape": "One Al lies 0.77 Å from a 7-fold site of La, with 3 O at 1.85 Å. A 4-fold site of O is empty, 2.26 Å from the Al.", "point_group": "C1, but within 0.15 Å of Cs", "atoms_Å": {"Al#1": "0.000 0.000 0.000", "O#2": "-0.094 -1.841 0.113", "O#3": "-1.630 0.867 0.118", "O#4": "0.009 0.021 -1.851"}, "largest_force_left_eV/Å": 0.005}, "electrons_in_r²SCAN": {"net_spin_μB": 0, "least_gap_within_one_spin_at_the_k_point_eV": 1.88, "energies_of_other_net_spins_above_it_unrelaxed_eV": {"2 μB": 1.62}}, "top_of_the_host's_phonon_bands_in_r²SCAN": "552 cm⁻¹, from the force constants of a perfect cell of 120 sites. Those lack the long-range field of the longest longitudinal optical waves, which may lie higher, or in a gap. Without that field a gap among the optical bands can also close, and a mode in it then isn't listed.", "local_modes": [{"r²SCAN_wavenumber_cm⁻¹": 580, "degeneracy": 1, "lies": "5% above the host's phonon bands, but so near them that the longest longitudinal optical waves, which the cell lacks, may reach it", "motion": "It mainly stretches O#2–Al#1.", "shares_of_its_kinetic_energy": {"O#2": 0.41, "O#4": 0.26, "Al#1": 0.12, "O#3": 0.07}, "moves_for_a_longest_of_1": {"Al#1": "0.12 0.34 0.20", "O#2": "-0.09 -0.97 0.21", "O#3": "-0.37 0.15 0.12", "O#4": "0.11 0.07 -0.78"}, "changes_of_bonds_with_those_moves": {"Al#1–O#2": 1.33, "Al#1–O#3": 0.33, "Al#1–O#4": 0.97}, "by_method_cm⁻¹": {"r²SCAN": 580, "HSE06": 579, "PBEsol": 547, "RPBE": 554}, "methods'_range_as_%_of_their_mean": 5.9}, {"r²SCAN_wavenumber_cm⁻¹": 579, "degeneracy": 1, "lies": "5% above the host's phonon bands, but so near them that the longest longitudinal optical waves, which the cell lacks, may reach it", "shares_of_its_kinetic_energy": {"O#3": 0.41, "Al#1": 0.26, "O#2": 0.09, "O#4": 0.05}, "moves_for_a_longest_of_1": {"Al#1": "0.38 -0.48 0.09", "O#2": "0.02 0.45 -0.06", "O#3": "-0.88 0.44 0.19", "O#4": "0.05 0.03 -0.33"}, "changes_of_bonds_with_those_moves": {"Al#1–O#2": -0.92, "Al#1–O#3": 1.55, "Al#1–O#4": 0.42}, "direction_of_Al#1's_move": "82° from the c axis", "isotopes_in_r²SCAN": [{"change": "¹⁸O in place of ¹⁶O at O#3", "wavenumber_cm⁻¹": 566, "shift_cm⁻¹": -12.7}], "by_method_cm⁻¹": {"r²SCAN": 579, "HSE06": 574, "PBEsol": 545, "RPBE": 548}, "methods'_range_as_%_of_their_mean": 6.1}], "light_atoms_in_r²SCAN": [{"atom": "Al#1", "neighbours_Å": {"O#2": 1.847, "O#3": 1.85, "O#4": 1.852}, "principal_axes": [{"axis": "-0.48 0.88 -0.01", "force_constant_eV/Å²": 16.6, "own_wavenumber_cm⁻¹": 409, "quartiles_cm⁻¹": [270, 350, 580]}, {"axis": "-0.05 -0.04 -1.00", "force_constant_eV/Å²": 13.9, "own_wavenumber_cm⁻¹": 375, "quartiles_cm⁻¹": [230, 320, 480]}, {"axis": "0.88 0.48 -0.06", "force_constant_eV/Å²": 11.4, "own_wavenumber_cm⁻¹": 339, "quartiles_cm⁻¹": [220, 280, 400]}]}], "bonds_by_method_Å": {"mean from Al#1 to O#2, O#3 and O#4": {"r²SCAN": 1.85, "HSE06": 1.852, "PBEsol": 1.871, "RPBE": 1.877}}, "host_crystal": {"primitive_cell_Å": ["3.9352 0.0000 0.0000", "-1.9676 3.4080 0.0000", "0.0000 0.0000 6.1270"], "supercell_matrices": {"70 sites": [[2, -1, 0], [-1, -3, -1], [1, 3, -1]]}}, "run_times": ["r²SCAN relaxation, force constants and local modes, in VASP, in the small cell (69 atoms): 8,978 s on 16 vCPUs (AMD EPYC).", "HSE06 relaxation and displacements, in VASP, in the small cell (69 atoms): 4,168 s on 32 vCPUs (Intel Xeon).", "PBEsol relaxation and displacements, in VASP, in the small cell (69 atoms): 2,525 s on 16 vCPUs (Intel Xeon).", "RPBE relaxation and displacements, in VASP, in the small cell (69 atoms): 1,630 s on 16 vCPUs (AMD EPYC).", "r²SCAN single point at another spin, in VASP, in the small cell (69 atoms): 436 s on 16 vCPUs (AMD EPYC)."]}